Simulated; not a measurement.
{"formula": "Ac(OH)2Cl", "space_group": "P2_1/m", "property": "Bader charges", "method": {"name": "r²SCAN, with Bader's analysis of the density", "program": "our DFT code", "known_error": "In our tests on over 100 crystals, our DFT code's and VASP's mean charges of an element differed by 0.01 e in the median, and by about 0.3 e at most, in perchlorates, where our DFT code's match a calculation with all the electrons."}, "notes": ["A Bader charge is not an oxidation state: in a salt it's usually smaller, and in an alloy it also counts how the atoms share the space.", "Our own script averages the atoms' charges, and gives any maximum of the density on a bond between two like atoms of a non-metal or metalloid to those atoms.", "The values leave out spin–orbit coupling.", "The remaining notes are on the crystal's structure and ground state.", "The gap in r²SCAN is typically 20 to 30% too narrow, by our tests."], "structure": {"cell": {"a": 6.515, "b": 4.158, "c": 7.116, "beta": 114.34}, "sites": [["Ac", "2e", 0.1839, 0.25, 0.3615], ["O", "2e", 0.0797, 0.25, 0.6691], ["O", "2e", 0.6036, 0.25, 0.4207], ["H", "2e", 0.2049, 0.25, 0.803], ["H", "2e", 0.6098, 0.25, 0.2875], ["Cl", "2e", 0.742, 0.25, 0.9415]], "relaxed_in": "r²SCAN", "starting_structure": "a guess, made by putting other elements into another crystal's structure, and relaxing or resizing it with learned potentials"}, "values": {"mean_charges_e": {"Ac": 2.35, "O": -1.34, "H": 0.57, "Cl": -0.8}, "mean_basin_volumes_Å3": {"Ac": 21.4, "O": 14.9, "H": 2.9, "Cl": 30.7}}, "ground_state": {"method": "r²SCAN", "program": "our DFT code", "energy_above_hull_meV_per_atom": 0, "magnetic_order": "none"}, "run_times": {"this_property": ["Our DFT code, r²SCAN single point with Bader charges (12 atoms, 210 k-points): 48 s on 4 vCPUs (Intel Xeon)."]}}